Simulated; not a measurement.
{"series": "The wires of TiSi (FeB type) along [010]", "what_changes": "the diameter, and with it the cross-section's shape and any surplus element", "about": "These values are gathered from the members' own records, and the series may have further members that aren't given here. A pair of members is compared in the methods that have both. The methods disagree on it if two put it in opposite orders, each by more than any stated margin, and it's otherwise too close to tell if one is within that margin. Signs are counted likewise. A percentage is null where the mean size is within the margin. Agreement between methods doesn't show that they're right.", "quantities": [{"quantity": "the ballistic conductance per area along [010], in 1/(fΩ m²)", "methods_and_checks": ["Plane-wave DFT in VASP, for perfect, free-standing cuts through the crystal, relaxed in r²SCAN in their shortest repeat, and scaled to each other method's lattice. Sizes are nominal. The ballistic conductance counts the open channels at 300 K, and isn't a resistivity. It hasn't been checked against measurements."], "members": [{"member": "0.45 nm, of Ti2Si2", "note": "A start with moments didn't settle or gave no result, so a lower magnetic state may be missed. It has moments in r²SCAN, unlike the bulk in these runs. r²SCAN tends to overestimate a metal's moments, so they may be too large or spurious.", "r²SCAN": 0.935, "PBEsol": 0.791, "RPBE": 0.726}, {"member": "0.56 nm, of Ti3Si3", "note": "It has moments in r²SCAN, unlike the bulk in these runs. r²SCAN tends to overestimate a metal's moments, so they may be too large or spurious.", "r²SCAN": 0.309, "PBEsol": 0.713, "RPBE": 0.44}, {"member": "0.85 nm, of Ti7Si7", "note": "It has moments in r²SCAN, unlike the bulk in these runs. r²SCAN tends to overestimate a metal's moments, so they may be too large or spurious.", "r²SCAN": 0.341, "PBEsol": 0.452, "RPBE": 0.474}, {"member": "1.02 nm, of Ti10Si10", "note": "It has moments in r²SCAN, unlike the bulk in these runs. r²SCAN tends to overestimate a metal's moments, so they may be too large or spurious. In r²SCAN two starts ended in different states of the spins, and this is the lowest that we found.", "r²SCAN": 0.205, "PBEsol": 0.371, "RPBE": 0.363}, {"member": "1.36 nm, of Ti18Si18", "note": "It has moments in r²SCAN, unlike the bulk in these runs. r²SCAN tends to overestimate a metal's moments, so they may be too large or spurious. The methods differ by over half on the largest moment, which is part of their spread. In r²SCAN two starts ended in different states of the spins, and this is the lowest that we found.", "r²SCAN": 0.182, "PBEsol": 0.215, "RPBE": 0.216}], "agreement": {"margin": 0.008, "all methods": {"on_each_member's_sign": {"agree": 5, "disagree": 0}, "on_each_pair's_order": {"agree": 9, "disagree": 1}}, "PBEsol against r²SCAN": {"on_each_member's_sign": {"agree": 5, "disagree": 0}, "on_each_pair's_order": {"agree": 9, "disagree": 1}, "mean_difference": 0.114, "mean_absolute_difference_as_percent_of_the_mean_size": 43.5, "mean_absolute_difference_in_changes_between_members_as_percent_of_their_mean_size": 74.8}, "RPBE against r²SCAN": {"on_each_member's_sign": {"agree": 5, "disagree": 0}, "on_each_pair's_order": {"agree": 10, "disagree": 0}, "mean_difference": 0.0494, "mean_absolute_difference_as_percent_of_the_mean_size": 33.7, "mean_absolute_difference_in_changes_between_members_as_percent_of_their_mean_size": 50.7}}}, {"quantity": "the excess energy over the bulk and any surplus element, for the nominal surface, in J/m²", "methods_and_checks": ["Plane-wave DFT in VASP, for perfect, free-standing cuts through the crystal, relaxed in r²SCAN in their shortest repeat, and scaled to each other method's lattice. Sizes are nominal. The ballistic conductance counts the open channels at 300 K, and isn't a resistivity. It hasn't been checked against measurements."], "members": [{"member": "0.45 nm, of Ti2Si2", "note": "A start with moments didn't settle or gave no result, so a lower magnetic state may be missed. It has moments in r²SCAN, unlike the bulk in these runs. r²SCAN tends to overestimate a metal's moments, so they may be too large or spurious.", "r²SCAN": 2.43, "PBEsol": 2.6, "RPBE": 2.12}, {"member": "0.56 nm, of Ti3Si3", "note": "It has moments in r²SCAN, unlike the bulk in these runs. r²SCAN tends to overestimate a metal's moments, so they may be too large or spurious.", "r²SCAN": 2.27, "PBEsol": 2.44, "RPBE": 1.97}, {"member": "0.85 nm, of Ti7Si7", "note": "It has moments in r²SCAN, unlike the bulk in these runs. r²SCAN tends to overestimate a metal's moments, so they may be too large or spurious.", "r²SCAN": 2.4, "PBEsol": 2.59, "RPBE": 2.11}, {"member": "1.02 nm, of Ti10Si10", "note": "It has moments in r²SCAN, unlike the bulk in these runs. r²SCAN tends to overestimate a metal's moments, so they may be too large or spurious. In r²SCAN two starts ended in different states of the spins, and this is the lowest that we found.", "r²SCAN": 2.45, "PBEsol": 2.62, "RPBE": 2.14}, {"member": "1.36 nm, of Ti18Si18", "note": "It has moments in r²SCAN, unlike the bulk in these runs. r²SCAN tends to overestimate a metal's moments, so they may be too large or spurious. The methods differ by over half on the largest moment, which is part of their spread. In r²SCAN two starts ended in different states of the spins, and this is the lowest that we found.", "r²SCAN": 2.33, "PBEsol": 2.5, "RPBE": 2.03}], "agreement": {"margin": 0.03, "all methods": {"on_each_member's_sign": {"agree": 5, "disagree": 0}, "on_each_pair's_order": {"agree": 7, "disagree": 0, "too_close_to_tell": 3}}, "PBEsol against r²SCAN": {"on_each_member's_sign": {"agree": 5, "disagree": 0}, "on_each_pair's_order": {"agree": 7, "disagree": 0, "too_close_to_tell": 3}, "mean_difference": 0.174, "mean_absolute_difference_as_percent_of_the_mean_size": 7.3, "mean_absolute_difference_in_changes_between_members_as_percent_of_their_mean_size": 8.7}, "RPBE against r²SCAN": {"on_each_member's_sign": {"agree": 5, "disagree": 0}, "on_each_pair's_order": {"agree": 7, "disagree": 0, "too_close_to_tell": 3}, "mean_difference": -0.302, "mean_absolute_difference_as_percent_of_the_mean_size": 12.7, "mean_absolute_difference_in_changes_between_members_as_percent_of_their_mean_size": 10.9}}}]}